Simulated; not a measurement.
{"material": "Fddd TiSi₂(001) on Fm-3m AgBr(111)", "family": "metals on semiconductors and insulators", "design": {"substrate": "AgBr", "film": "TiSi2", "fit": 1}, "method": "One abrupt interface between two stoichiometric slabs in vacuum, at 0 K, with the film strained to the substrate. Indices are on the axes of each space group's standard setting. Each crystal was relaxed beforehand in r²SCAN+rVV10 in VASP. The learned potential PET-MAD ranked its faces and endings, and with D3 chose the arrangement, and but for magnetic metals and some other magnets set the film's thinning and inner displacements and each slab's far face, which DFT holds as they are. r²SCAN+rVV10 in our DFT code (PAW, 480 eV, dipole correction) relaxed up to 6 Å on each side of the interface, and the same atoms of each slab alone, for up to three pairs of endings. The values are those of the pair with the highest work of separation less the cost of its two cuts, which is the potential's less what the bare slabs gain in DFT. Band edges are those of the unstrained bulk crystals in HSE06, plus any spin–orbit shift from r²SCAN in VASP, lined up by the atoms' potentials in each slab's middle, and followed to the interface along any field there.", "check_against_measurements": {"summary": "The barriers were compared with published measurements on 249 pairs, whatever face was measured and with a pair's two barriers related by its measured gap, and were 0.45 eV off for electrons and 0.53 for holes (root mean square), with the largest misses on wide gaps. Their differences between two substrates under one metal beat predicting none, though for electrons only narrowly without the gaps of over 5 eV, but those between two metals on one substrate didn't: they were 0.44 eV off against 0.38, though 70% of those measured at 0.2 eV or more had the right sign. The works were compared with those of 62 pairs, mostly from liquid drops on ceramics or glass and then raised by 28% (the median by which the solid metals' calculated surface energies exceed their liquids' measured surface tensions), and were 0.76 J/m² too high on average, most of all on nitrides, SiC and diamond, and their differences were worse than predicting none (1.04 against 0.54 J/m²). The dipole is unchecked. Where two metals' barriers were calculated to differ by 0.65 eV or more, the measured difference was typically a third of that, so a ranking of metals is the calculation's, and may not hold in real contacts. The 25 electron barriers that were calculated at 0.6 eV or less, with 1.5 eV or more for holes, were 0.5 eV too low on average. About a fifth of the library was added after this comparison: most of its magnets, ordered alloys and semimetals, every crystal of over 24 atoms, and those with Pr, Nd or a noble gas. Eleven electron barriers with those metals, seven of them Cr's, were then 0.77 eV off, or 0.43 without Cr on BN, which was 2.2 eV too low. Three more were stopped unfinished.", "properties": {"electron barrier": {"bar": "missed, with an error in a change of substrate of 0.63 eV, against a bar of 0.40 and 1.31 for predicting no change", "least_change_taken_as_resolved": "0.65 eV"}, "hole barrier": {"bar": "missed, with an error in a change of substrate of 0.80 eV, against a bar of 0.40 and 1.71 for predicting no change", "least_change_taken_as_resolved": "0.8 eV"}}, "failed": {"a barrier's change between two metals on one substrate": "an error of 0.44 eV, against a bar of 0.40 and 0.38 for predicting no change", "work of separation": "an error in a change of 1.04 J/m², against a bar of 0.45 and 0.54 for predicting no change"}}, "known_limit": "Against measurements of liquid metals on crystals with a gap, this method's works of separation did worse than predicting no change. They are those of ideal, clean faces, and can be many times the measured ones, above all on diamond, SiC and nitrides. Our DFT code often warns that a k-mesh, which is shifted off Γ, lacks the crystal's symmetry. For 107 bulk crystals with that warning, the HSE06 gaps were within 0.1 eV of VASP's. Its effect on the slabs is untested.", "warnings": ["Nothing tests how far the two crystals would react in time, or whether this interface could be grown. Other faces, endings or oxygen contents can give very different values."], "caution": "Some of these results are doubtful; see the notes after them.", "substrate": {"formula": "AgBr", "space_group": "Fm-3m", "lattice_lengths_A": [5.74, 5.74, 5.74], "face": "(111)", "cells_in_the_ending": 2, "outer_planes_before_relaxing": "Br, Ag₂ at 1.7 Å", "on_the_relaxed_bare_face": "each element's outermost atom lies at a depth of 0.0 Å for Br and 1.4 Å for Ag", "hse06_gap_eV": 1.94, "r2scan_rvv10_gap_without_spin_orbit_coupling_eV": 1.24, "spin_orbit_coupling_included": true, "bare_ionisation_energy_eV": 6.79, "bare_electron_affinity_eV": 4.85}, "film": {"formula": "TiSi2", "space_group": "Fddd", "lattice_lengths_A": [4.777, 8.226, 8.508], "face": "(001)", "cells_in_the_ending": 1, "outer_planes_before_relaxing": "TiSi₂, TiSi₂ at 2.1 Å", "on_the_relaxed_bare_face": "each element's outermost atom lies at a depth of 0.0 Å for Ti and 0.0 Å for Si", "note": "The lattice lengths are the unstrained crystal's, and the bare levels the strained film's.", "bare_work_function_eV": 3.8}, "fit": "3 cells of TiSi₂(001) on 4 of AgBr(111), with [3-10] along [10-1], in 57.1 Å² and 110 atoms; the film is strained by −1.3% and −1.9% in the plane and +1.0% along its normal", "values": {"electron_barrier_eV": 1.36, "hole_barrier_eV": 0.58, "work_of_separation_J_per_m2": 1.35, "shortest_distance_across_A": 2.44, "interface_dipole_eV": -2.41}, "standard_errors": {}, "definitions": {"electron_barrier_eV": "The substrate's conduction edge less the Fermi level.", "hole_barrier_eV": "The Fermi level less the substrate's valence edge.", "work_of_separation_J_per_m2": "The energy to part the interface into two relaxed slabs, with the film still strained.", "shortest_distance_across_A": "The shortest distance between an atom of the substrate and one of the film.", "interface_dipole_eV": "How far joining raises the film's levels against the substrate's, from where a common vacuum level puts them."}, "search": ["the learned potential PET-MAD, with D3's dispersion, relaxed 48 placings of 2 pairs of endings, and has a work of separation of 1.41 J/m² for this one", "AgBr(111) is made neutral by a partly filled outer plane, and ends, before relaxing and in 2 cells of its face, in Br, Ag₂ at 1.7 Å", "TiSi₂ ends, before relaxing and in one cell of its face, in TiSi₂, TiSi₂ at 2.1 Å"], "other_endings": ["in the same DFT with AgBr ending in Ag, Br₂ at 1.7 Å, which ranks 0.13 J/m² behind: electron barrier 0.16 eV, hole barrier 1.78 eV, dipole −1.03 eV and work of separation 1.15 J/m², with a bare ionisation energy of 6.61 eV for AgBr and Si–Ag nearest across (its joined cell's furthest atom, of Ag, moved 0.51 Å; less sure, for charge in r²SCAN's own bands and a rearranged bare slab)"], "bonding": "shortest distance across 2.44 Å (Ti–Br, the film's atom first); contacts within 1.17 times their covalent radii and 0.7 Å of both atoms' shortest: Ti–Br 3.5 per nm² at 2.44–2.46 Å, Si–Ag 10.5 per nm² at 2.65–2.94 Å, Ti–Ag 5.3 per nm² at 2.83–2.90 Å", "structure": {"cell_A": [[-8.117, 0.0, 0.0], [4.059, -7.03, 0.0], [0.0, 0.0, 50.4]], "symbols": "Br Ag Ag Br Br Ag Ag Br Br Ag Ag Br Br Ag Ag Br Br Ag Ag Br Br Ag Ag Br Br Ag Ag Br Br Ag Ag Br Br Ag Ag Br Br Ag Ag Br Br Ag Ag Br Br Ag Ag Br Br Ag Ag Br Br Ag Ag Br Ti Si Si Ti Si Si Ti Si Si Ti Si Si Ti Si Si Ti Si Si Ti Si Si Ti Si Si Ti Si Si Ti Si Si Ti Si Si Ti Si Si Ti Si Si Ti Si Si Ti Si Si Ti Si Si Ti Si Si Ti Si Si", "substrate_atoms": 56, "positions_from_the_learned_potential_A": [[-4.31, -2.5, 7.36], [-6.0, -3.48, 9.04], [-2.34, -3.7, 8.82], [-1.95, -1.13, 10.27], [-4.06, -4.7, 10.86], [-3.95, -2.28, 12.25], [-0.1, -2.4, 12.24], [-6.09, -3.51, 13.94], [-2.03, -3.51, 13.94], [-2.03, -1.17, 15.59], [-4.06, -4.69, 15.59], [-4.06, -2.34, 17.25], [0.0, -2.34, 17.25], [2.03, -3.51, 18.91], [-2.03, -3.51, 18.91], [-2.03, -1.17, 20.56], [-4.06, -4.69, 20.56], [-4.06, -2.34, 22.22], [-0.0, -2.34, 22.22], [2.03, -3.51, 23.88], [-2.03, -3.51, 23.88], [-2.09, -1.34, 25.57], [-4.05, -4.56, 25.67], [-3.9, -2.37, 27.42], [0.02, -2.1, 27.27], [0.3, -4.55, 28.41], [-1.9, -4.99, 30.15], [2.48, -4.98, 29.91], [-2.28, -6.02, 7.36], [-3.98, -6.99, 9.04], [-4.37, -0.19, 8.82], [0.08, -4.64, 10.27], [-6.09, -1.18, 10.86], [-1.92, -5.8, 12.25], [1.93, -5.92, 12.24], [-8.12, -0.0, 13.94], [-4.06, -0.0, 13.94], [0.0, -4.69, 15.59], [-6.09, -1.17, 15.59], [-2.03, -5.86, 17.25], [2.03, -5.86, 17.25], [-8.12, -0.0, 18.91], [-4.06, 0.0, 18.91], [0.0, -4.69, 20.56], [-6.09, -1.17, 20.56], [-2.03, -5.86, 22.22], [2.03, -5.86, 22.22], [-8.12, -0.0, 23.88], [-4.06, 0.0, 23.88], [-0.04, -4.61, 25.5], [-5.87, -1.11, 25.83], [-2.02, -5.62, 27.35], [2.02, -5.95, 26.78], [-0.48, -2.35, 30.11], [-3.34, -2.3, 30.13], [-5.98, -1.0, 29.77], [-5.88, -3.23, 43.04], [0.81, -5.57, 42.98], [-0.4, -3.24, 42.97], [2.23, -5.58, 40.87], [-0.47, -5.61, 40.87], [0.88, -3.2, 40.87], [0.2, -4.41, 38.74], [-1.17, -2.03, 38.74], [1.58, -6.78, 38.73], [0.21, -2.06, 36.62], [1.58, -4.44, 36.61], [-1.17, -4.37, 36.63], [-5.89, -3.22, 34.49], [0.87, -5.54, 34.49], [-0.48, -3.26, 34.51], [-1.83, -3.25, 32.37], [-0.41, -5.56, 32.35], [0.75, -3.26, 32.44], [-1.82, -0.89, 43.04], [-3.25, -3.22, 42.98], [-4.46, -0.9, 42.97], [-1.83, -3.23, 40.87], [-4.53, -3.27, 40.87], [-3.18, -0.85, 40.87], [-3.85, -2.06, 38.74], [-1.17, -6.72, 38.74], [-2.48, -4.44, 38.73], [0.2, -6.75, 36.61], [-2.47, -2.09, 36.63], [-5.23, -2.02, 36.61], [-1.83, -0.89, 34.49], [-3.17, -3.19, 34.52], [-4.53, -0.93, 34.45], [-5.89, -0.89, 32.23], [-4.41, -3.27, 32.45], [-3.2, -0.79, 32.34], [-1.82, -5.58, 43.04], [-7.31, -0.88, 42.98], [-4.46, -5.59, 42.97], [-5.88, -0.89, 40.87], [-0.47, -0.92, 40.87], [-3.18, -5.54, 40.87], [-3.85, -6.75, 38.74], [-5.23, -4.37, 38.74], [-6.53, -2.09, 38.73], [-3.85, -4.41, 36.62], [-2.48, -6.79, 36.61], [2.89, -6.71, 36.61], [-1.82, -5.58, 34.5], [-7.25, -0.86, 34.46], [-4.52, -5.61, 34.49], [2.24, -5.54, 32.3], [-0.46, -0.83, 32.35], [-3.24, -5.56, 32.38]], "relaxed_positions_A": [[-4.31, -2.5, 7.36], [-6.0, -3.48, 9.04], [-2.34, -3.7, 8.82], [-1.95, -1.13, 10.27], [-4.06, -4.7, 10.86], [-3.95, -2.28, 12.25], [-0.1, -2.4, 12.24], [-6.09, -3.51, 13.94], [-2.03, -3.51, 13.94], [-2.03, -1.17, 15.59], [-4.06, -4.69, 15.59], [-4.06, -2.34, 17.25], [0.0, -2.34, 17.25], [2.03, -3.51, 18.91], [-2.03, -3.51, 18.91], [-2.03, -1.17, 20.56], [-4.06, -4.69, 20.56], [-4.06, -2.34, 22.22], [0.0, -2.34, 22.22], [2.03, -3.51, 23.88], [-2.03, -3.51, 23.88], [-2.07, -1.31, 25.52], [-4.06, -4.59, 25.6], [-3.91, -2.37, 27.4], [0.02, -2.09, 27.27], [0.27, -4.56, 28.32], [-1.97, -4.88, 30.03], [2.46, -4.88, 29.9], [-2.28, -6.02, 7.36], [-3.98, -6.99, 9.04], [-4.37, -0.19, 8.82], [0.08, -4.64, 10.27], [-6.09, -1.18, 10.86], [-1.92, -5.8, 12.25], [1.93, -5.92, 12.24], [-8.12, 0.0, 13.94], [-4.06, 0.0, 13.94], [0.0, -4.69, 15.59], [-6.09, -1.17, 15.59], [-2.03, -5.86, 17.25], [2.03, -5.86, 17.25], [-8.12, 0.0, 18.91], [-4.06, 0.0, 18.91], [0.0, -4.69, 20.56], [-6.09, -1.17, 20.56], [-2.03, -5.86, 22.22], [2.03, -5.86, 22.22], [-8.12, 0.0, 23.88], [-4.06, 0.0, 23.88], [-0.02, -4.64, 25.43], [-5.91, -1.12, 25.74], [-2.05, -5.63, 27.34], [2.03, -5.96, 26.82], [-0.57, -2.26, 30.0], [-3.37, -2.19, 30.1], [-5.97, -0.97, 29.77], [-5.87, -3.24, 43.08], [0.82, -5.57, 43.02], [-0.39, -3.24, 43.01], [2.24, -5.58, 40.91], [-0.46, -5.61, 40.91], [0.89, -3.2, 40.9], [0.22, -4.41, 38.77], [-1.16, -2.03, 38.77], [1.6, -6.78, 38.77], [0.22, -2.06, 36.63], [1.59, -4.44, 36.64], [-1.16, -4.38, 36.65], [-5.88, -3.24, 34.49], [0.87, -5.56, 34.48], [-0.47, -3.26, 34.52], [-1.83, -3.23, 32.33], [-0.44, -5.54, 32.32], [0.73, -3.26, 32.43], [-1.81, -0.89, 43.08], [-3.24, -3.22, 43.02], [-4.45, -0.9, 43.01], [-1.81, -3.24, 40.91], [-4.52, -3.27, 40.91], [-3.17, -0.86, 40.9], [-3.84, -2.06, 38.77], [-1.16, -6.72, 38.77], [-2.46, -4.44, 38.77], [0.21, -6.75, 36.63], [-2.46, -2.08, 36.65], [-5.22, -2.03, 36.63], [-1.82, -0.88, 34.48], [-3.17, -3.21, 34.53], [-4.51, -0.91, 34.46], [-5.88, -0.93, 32.21], [-4.39, -3.31, 32.45], [-3.19, -0.78, 32.34], [-1.81, -5.58, 43.08], [-7.3, -0.88, 43.02], [-4.45, -5.59, 43.01], [-5.87, -0.89, 40.91], [-0.46, -0.93, 40.91], [-3.17, -5.54, 40.9], [-3.84, -6.75, 38.77], [-5.22, -4.38, 38.77], [-6.52, -2.1, 38.77], [-3.84, -4.41, 36.64], [-2.47, -6.79, 36.64], [2.9, -6.72, 36.63], [-1.81, -5.59, 34.5], [-7.24, -0.87, 34.47], [-4.5, -5.6, 34.49], [2.25, -5.55, 32.26], [-0.45, -0.88, 32.34], [-3.18, -5.54, 32.35]], "largest_force_eV_per_A": 0.024}, "notes_on_the_results": {"warnings": ["AgBr's bare levels, and so the dipole, are those of its partly filled plane, and may be far from a real surface's. So may the line-up, where the crystals hardly bond.", "The joined cell has rearranged, moving an atom of Ag in AgBr by 2.6 Å, and another search could end elsewhere.", "The crystals have begun to react or mix, and the values include that. These atoms have lost at least half of their shortest bonds to their own crystal, and are bonded to the other: 1 Ag of AgBr (from Br to Si)."]}, "run_times": ["structure search with the learned potential PET-MAD and D3 (110 atoms): 201 s on 16 vCPUs (Intel Xeon).", "r²SCAN+rVV10 potentials and edges of a bulk crystal in our DFT code (2 atoms): 5 s on 16 vCPUs (AMD EPYC).", "HSE06 band edges of a bulk crystal in our DFT code (2 atoms): 5 s on 16 vCPUs (AMD EPYC).", "r²SCAN+rVV10 relaxation of a slab in our DFT code, 5 runs (54 to 110 atoms): 48 to 197 s each on 16 vCPUs (AMD EPYC, Intel Xeon).", "r²SCAN+rVV10 single point of a slab in our DFT code (110 atoms): 294 s on 60 vCPUs (Intel Xeon).", "r²SCAN+rVV10 single point of a slab in our DFT code, 4 runs (54 to 110 atoms): 41 to 460 s each on 16 vCPUs (AMD EPYC)."]}